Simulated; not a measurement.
{"material": "amorphous Ge₁₃Sb₅Te₇₁.₃Se₁₀.₇", "family": "chalcogenide glasses", "design": {"Ge": 13, "As": 0, "Sb": 5, "Si": 0, "Ga": 0, "chalcogens": {"Te": 87, "Se": 13}}, "nominal_atomic_percent": {"Ge": 13, "Sb": 5, "Te": 71.34, "Se": 10.66}, "method": "One small cell of this glass, which a learned potential quenched from the melt. r²SCAN-D3 in the DFT code relaxed the atoms without spin, in a cell whose volume the potential had set, and HSE06 was run on the result. A gap lies between a cell's highest filled and lowest empty levels at Γ. The gap without tail states leaves about four orbitals per hundred atoms out of each band. The formation energy is from the elements' crystals, with no correction. The quench is many orders of magnitude faster than any real melt's, and the glass has no hydrogen or pores, so a deposited film may be denser or lighter. This composition may crystallise or unmix when it is really melted. In tests r²SCAN-D3 lowered the potential's resting cells by 20 to 75 meV/atom, so the potential's structures are approximate.", "check_against_measurements": "None of these values has been checked against measurements.", "atoms_in_the_cell": {"Ge": 10, "Sb": 4, "Se": 9, "Te": 57}, "shows_crystalline_order": false, "formation_energy_ev_per_atom": 0.038, "r2scan_gap_ev": 0.393, "r2scan_gap_without_tail_states_ev": 1.025, "hse06_gap_ev": 0.573, "hse06_gap_without_tail_states_ev": 1.361, "relaxation": {"converged": true, "steps": 26, "energy_change_ev": -3.653, "largest_force_left_ev_per_angstrom": 0.045}, "structure_from_the_learned_potential": {"cubic_cell_side_angstrom": 14.138, "positions_angstrom": {"Ge": [[8.716, 13.321, 2.581], [5.117, 8.042, 9.341], [10.258, 0.277, 7.779], [7.13, 7.559, 6.359], [13.536, 10.716, 12.298], [10.126, 2.226, 1.246], [5.016, 13.408, 4.04], [7.187, 0.841, 13.322], [4.189, 8.117, 4.108], [6.639, 12.799, 7.325]], "Sb": [[7.934, 7.203, 12.379], [11.225, 8.345, 0.587], [12.769, 0.096, 3.84], [1.853, 8.518, 8.067]], "Se": [[7.41, 8.006, 8.693], [12.297, 12.336, 11.019], [8.227, 11.086, 6.782], [4.514, 12.64, 6.244], [3.956, 10.003, 8.664], [6.834, 12.04, 3.29], [9.138, 9.372, 1.769], [8.304, 1.54, 2.649], [5.932, 9.269, 5.243]], "Te": [[9.28, 3.855, 13.496], [10.105, 11.855, 8.366], [11.245, 4.101, 9.054], [8.677, 4.333, 7.789], [12.33, 7.416, 3.056], [7.557, 7.453, 1.09], [6.657, 3.755, 10.299], [14.02, 5.196, 5.828], [10.187, 3.747, 5.351], [6.602, 11.155, 13.761], [1.934, 8.79, 5.212], [5.045, 2.42, 8.422], [11.916, 3.464, 2.703], [14.123, 10.851, 7.973], [0.561, 6.753, 1.693], [3.059, 2.22, 5.572], [11.455, 0.316, 0.119], [1.964, 11.224, 12.285], [2.973, 2.438, 1.182], [4.448, 5.553, 3.828], [1.348, 2.798, 3.446], [13.224, 8.273, 11.35], [11.888, 4.866, 12.924], [12.706, 6.927, 7.573], [13.971, 0.191, 10.884], [1.455, 13.864, 13.07], [3.723, 6.091, 8.327], [2.148, 5.126, 12.078], [2.805, 13.005, 2.58], [1.516, 9.368, 1.61], [12.482, 9.45, 6.303], [3.44, 5.276, 0.843], [6.198, 4.499, 0.189], [6.097, 5.134, 6.144], [7.934, 0.877, 6.693], [10.71, 12.308, 3.982], [5.896, 12.445, 9.836], [0.878, 12.53, 4.494], [1.084, 3.519, 7.971], [7.851, 14.091, 10.812], [4.265, 8.997, 1.614], [5.073, 2.676, 12.479], [2.76, 1.919, 9.849], [12.641, 10.807, 0.634], [5.448, 1.845, 4.093], [5.088, 13.384, 14.021], [10.649, 1.597, 10.078], [2.069, 7.904, 11.844], [12.468, 0.99, 6.519], [10.726, 8.4, 9.944], [5.225, 8.008, 11.969], [13.583, 3.381, 0.371], [9.487, 7.68, 5.246], [9.156, 12.724, 0.02], [9.175, 9.706, 11.888], [14.067, 4.717, 10.246], [8.821, 5.498, 3.68]]}}, "structure_relaxed_by_dft": {"cubic_cell_side_angstrom": 14.138, "positions_angstrom": {"Ge": [[8.982, 13.247, 2.509], [4.955, 8.079, 9.332], [10.374, 0.031, 7.588], [7.026, 7.718, 6.479], [13.358, 10.772, 12.113], [10.357, 2.242, 1.475], [5.129, 13.536, 3.924], [6.714, 0.712, 12.966], [4.05, 8.026, 4.052], [6.799, 12.671, 7.139]], "Sb": [[7.989, 7.505, 12.062], [11.517, 8.572, 0.787], [12.856, 0.146, 3.758], [1.759, 8.42, 7.72]], "Se": [[7.207, 8.5, 8.718], [11.939, 12.446, 11.135], [8.479, 11.063, 6.442], [4.651, 12.684, 6.101], [3.681, 9.96, 8.606], [6.973, 12.13, 3.237], [9.122, 9.347, 1.629], [8.695, 1.411, 2.949], [5.595, 9.23, 5.401]], "Te": [[9.03, 3.239, 13.553], [10.111, 11.648, 8.309], [11.164, 3.845, 9.501], [8.628, 4.649, 8.483], [12.799, 7.841, 3.191], [7.914, 7.215, 0.791], [6.782, 4.195, 10.603], [0.367, 5.326, 6.174], [10.731, 3.519, 5.349], [7.02, 11.098, 14.03], [1.773, 8.939, 4.886], [5.57, 2.376, 8.755], [11.905, 3.848, 2.89], [14.066, 10.591, 8.161], [0.442, 7.358, 1.095], [3.377, 2.256, 5.872], [11.836, 0.452, 0.38], [1.695, 11.3, 11.265], [2.63, 2.551, 1.578], [4.585, 5.477, 3.785], [1.325, 2.884, 3.911], [12.67, 8.208, 11.559], [10.854, 5.418, 13.545], [12.663, 6.523, 7.926], [13.496, 0.447, 11.03], [1.351, 13.615, 12.745], [3.9, 5.995, 8.131], [2.487, 5.169, 11.773], [2.902, 13.032, 2.429], [1.746, 9.813, 1.267], [12.277, 8.968, 6.761], [3.561, 5.319, 1.114], [6.241, 4.348, 0.336], [6.144, 5.256, 6.528], [8.118, 0.716, 6.456], [10.981, 12.13, 3.819], [5.849, 12.288, 9.62], [0.952, 12.554, 4.34], [0.985, 3.31, 7.939], [7.438, 0.246, 10.352], [4.338, 8.846, 1.589], [4.745, 2.648, 12.53], [3.399, 1.498, 10.032], [12.901, 11.082, 0.556], [5.501, 1.98, 4.124], [5.012, 12.764, 13.079], [10.559, 1.214, 9.982], [1.901, 7.927, 11.612], [12.635, 0.85, 6.573], [10.413, 8.114, 10.044], [4.865, 7.997, 11.928], [13.265, 4.152, 13.659], [9.313, 7.577, 5.268], [9.447, 13.04, 14.068], [8.656, 10.182, 11.921], [0.113, 4.021, 10.882], [8.588, 5.087, 4.378]]}}, "run_times": ["a learned potential's quench at 0.5 K/ps in LAMMPS, 4 melts to a run, 4 runs (399 to 401 atoms): 6,303 to 6,339 s each on 4 vCPUs (AMD EPYC).", "a learned potential's quench of 6 small cells in LAMMPS (80 atoms): 206 s on 4 vCPUs (AMD EPYC).", "r²SCAN-D3 relaxation, 6 runs (78 to 80 atoms): 388 to 536 s each on 16 vCPUs (AMD EPYC, Intel Xeon).", "r²SCAN-D3 single point, 6 runs (78 to 80 atoms): 12 to 18 s each on 16 vCPUs (AMD EPYC, Intel Xeon).", "HSE06 single point, 6 runs (78 to 80 atoms): 37 to 59 s each on 16 vCPUs (AMD EPYC, Intel Xeon)."]}